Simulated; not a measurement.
{"formula": "Ti(TeO3)2", "space_group": "P2_1/c", "property": "infrared spectrum", "method": {"name": "r²SCAN, from the harmonic vibrations at Γ and the Born charges", "program": "dft", "known_error": "In our tests of r²SCAN on 200 measured infrared and Raman lines of 41 crystals, half of the frequencies were within 1.6% and nine in ten within 7%, soft ones worst, but no intensity was compared with a measurement."}, "notes": ["By symmetry, the optical modes are 12Ag + 12Bg, seen in Raman spectra alone; and 14Au + 13Bu, seen in infrared spectra alone.", "Only a few kinds of bond are examined in naming a mode's motion, so it may also stretch others.", "The lines are at their harmonic, transverse frequencies. Stability away from Γ wasn't calculated. Intensities are areas, averaged over directions and for a mole of the formula as it's written. A relative one has the largest as 100, and is null where symmetry forbids the line. Brackets give the direction of the field that is absorbed. Only the main shares of the kinetic energy are given.", "The values leave out spin–orbit coupling.", "The remaining notes are on the crystal's structure and ground state.", "The gap in r²SCAN is typically 20 to 30% too narrow, by our tests."], "values": {"infrared_active_lines": 27, "strongest_line_cm-1": 613, "its_intensity_km_per_mol": 2080, "total_intensity_km_per_mol": 13142, "highest_polar_longitudinal_frequency_cm-1": 880, "lines": [{"frequency_cm-1": 33, "symmetry": "Au (∥ b)", "relative_intensity": 2, "raman_active": false, "kinetic_energy": "Te 41%, O 40%, Ti 19%"}, {"frequency_cm-1": 45, "symmetry": "Ag", "relative_intensity": null, "raman_active": true, "kinetic_energy": "Te 72%, O 28%"}, {"frequency_cm-1": 68, "symmetry": "Bu (⊥ b)", "relative_intensity": 5, "raman_active": false, "kinetic_energy": "Te 74%, O 17%"}, {"frequency_cm-1": 77, "symmetry": "Bg", "relative_intensity": null, "raman_active": true, "kinetic_energy": "O 72%, Te 28%"}, {"frequency_cm-1": 85, "symmetry": "Au (∥ b)", "relative_intensity": 2, "raman_active": false, "kinetic_energy": "Te 74%, O 18%"}, {"frequency_cm-1": 96, "symmetry": "Ag", "relative_intensity": null, "raman_active": true, "kinetic_energy": "O 53%, Te 47%"}, {"frequency_cm-1": 103, "symmetry": "Bg", "relative_intensity": null, "raman_active": true, "kinetic_energy": "O 51%, Te 49%"}, {"frequency_cm-1": 124, "symmetry": "Au (∥ b)", "relative_intensity": 0, "raman_active": false, "kinetic_energy": "O 55%, Te 41%"}, {"frequency_cm-1": 135, "symmetry": "Bg", "relative_intensity": null, "raman_active": true, "kinetic_energy": "Te 68%, O 32%"}, {"frequency_cm-1": 140, "symmetry": "Ag", "relative_intensity": null, "raman_active": true, "kinetic_energy": "Te 86%"}, {"frequency_cm-1": 147, "symmetry": "Bg", "relative_intensity": null, "raman_active": true, "kinetic_energy": "Te 80%, O 20%"}, {"frequency_cm-1": 170, "symmetry": "Bu (⊥ b)", "relative_intensity": 2, "raman_active": false, "kinetic_energy": "O 89%"}, {"frequency_cm-1": 191, "symmetry": "Bu (⊥ b)", "relative_intensity": 33, "raman_active": false, "kinetic_energy": "O 56%, Ti 27%, Te 17%"}, {"frequency_cm-1": 201, "symmetry": "Au (∥ b)", "relative_intensity": 6, "raman_active": false, "kinetic_energy": "O 73%, Ti 18%"}, {"frequency_cm-1": 207, "symmetry": "Ag", "relative_intensity": null, "raman_active": true, "kinetic_energy": "O 67%, Te 33%"}, {"frequency_cm-1": 218, "symmetry": "Bu (⊥ b)", "relative_intensity": 6, "raman_active": false, "kinetic_energy": "O 57%, Ti 35%"}, {"frequency_cm-1": 244, "symmetry": "Bg", "relative_intensity": null, "raman_active": true, "kinetic_energy": "O 72%, Te 28%"}, {"frequency_cm-1": 248, "symmetry": "Au (∥ b)", "relative_intensity": 4, "raman_active": false, "kinetic_energy": "Ti 58%, O 39%"}, {"frequency_cm-1": 254, "symmetry": "Ag", "relative_intensity": null, "raman_active": true, "kinetic_energy": "O 83%, Te 17%"}, {"frequency_cm-1": 259, "symmetry": "Au (∥ b)", "relative_intensity": 30, "raman_active": false, "kinetic_energy": "O 82%"}, {"frequency_cm-1": 263, "symmetry": "Bu (⊥ b)", "relative_intensity": 56, "raman_active": false, "kinetic_energy": "O 68%, Ti 26%"}, {"frequency_cm-1": 268, "symmetry": "Au (∥ b)", "relative_intensity": 3, "raman_active": false, "kinetic_energy": "O 62%, Ti 31%"}, {"frequency_cm-1": 275, "symmetry": "Ag", "relative_intensity": null, "raman_active": true, "kinetic_energy": "O 86%"}, {"frequency_cm-1": 276, "symmetry": "Bu (⊥ b)", "relative_intensity": 17, "raman_active": false, "kinetic_energy": "O 56%, Ti 30%"}, {"frequency_cm-1": 309, "symmetry": "Bu (⊥ b)", "relative_intensity": 11, "raman_active": false, "kinetic_energy": "O 73%, Ti 24%"}, {"frequency_cm-1": 311, "symmetry": "Bg", "relative_intensity": null, "raman_active": true, "kinetic_energy": "O 90%"}, {"frequency_cm-1": 321, "symmetry": "Au (∥ b)", "relative_intensity": 1, "raman_active": false, "kinetic_energy": "O 75%, Ti 19%"}, {"frequency_cm-1": 334, "symmetry": "Ag", "relative_intensity": null, "raman_active": true, "kinetic_energy": "O 98%"}, {"frequency_cm-1": 345, "symmetry": "Au (∥ b)", "relative_intensity": 29, "raman_active": false, "kinetic_energy": "Ti 52%, O 38%", "motion": "stretches Ti–O"}, {"frequency_cm-1": 364, "symmetry": "Bg", "relative_intensity": null, "raman_active": true, "kinetic_energy": "O 95%"}, {"frequency_cm-1": 366, "symmetry": "Bu (⊥ b)", "relative_intensity": 62, "raman_active": false, "kinetic_energy": "Ti 52%, O 41%", "motion": "stretches Ti–O"}, {"frequency_cm-1": 381, "symmetry": "Ag", "relative_intensity": null, "raman_active": true, "kinetic_energy": "O 98%"}, {"frequency_cm-1": 382, "symmetry": "Bu (⊥ b)", "relative_intensity": 35, "raman_active": false, "kinetic_energy": "O 60%, Ti 30%", "motion": "stretches Ti–O"}, {"frequency_cm-1": 398, "symmetry": "Bg", "relative_intensity": null, "raman_active": true, "kinetic_energy": "O 95%"}, {"frequency_cm-1": 404, "symmetry": "Au (∥ b)", "relative_intensity": 14, "raman_active": false, "kinetic_energy": "O 61%, Ti 38%", "motion": "stretches Ti–O"}, {"frequency_cm-1": 456, "symmetry": "Ag", "relative_intensity": null, "raman_active": true, "kinetic_energy": "O 92%"}, {"frequency_cm-1": 473, "symmetry": "Au (∥ b)", "relative_intensity": 30, "raman_active": false, "kinetic_energy": "O 62%, Ti 27%", "motion": "stretches Ti–O"}, {"frequency_cm-1": 482, "symmetry": "Bg", "relative_intensity": null, "raman_active": true, "kinetic_energy": "O 93%", "motion": "stretches Ti–O"}, {"frequency_cm-1": 489, "symmetry": "Bu (⊥ b)", "relative_intensity": 30, "raman_active": false, "kinetic_energy": "O 65%, Ti 25%", "motion": "stretches Ti–O"}, {"frequency_cm-1": 613, "symmetry": "Au (∥ b)", "relative_intensity": 100, "raman_active": false, "kinetic_energy": "O 89%", "motion": "stretches Te–O"}, {"frequency_cm-1": 637, "symmetry": "Bu (⊥ b)", "relative_intensity": 69, "raman_active": false, "kinetic_energy": "O 87%", "motion": "stretches Te–O"}, {"frequency_cm-1": 649, "symmetry": "Ag", "relative_intensity": null, "raman_active": true, "kinetic_energy": "O 92%", "motion": "stretches Te–O"}, {"frequency_cm-1": 655, "symmetry": "Bg", "relative_intensity": null, "raman_active": true, "kinetic_energy": "O 90%", "motion": "stretches Te–O"}, {"frequency_cm-1": 658, "symmetry": "Au (∥ b)", "relative_intensity": 6, "raman_active": false, "kinetic_energy": "O 88%", "motion": "stretches Te–O"}, {"frequency_cm-1": 673, "symmetry": "Ag", "relative_intensity": null, "raman_active": true, "kinetic_energy": "O 93%", "motion": "stretches Te–O"}, {"frequency_cm-1": 684, "symmetry": "Bu (⊥ b)", "relative_intensity": 44, "raman_active": false, "kinetic_energy": "O 90%", "motion": "stretches Te–O"}, {"frequency_cm-1": 790, "symmetry": "Au (∥ b)", "relative_intensity": 1, "raman_active": false, "kinetic_energy": "O 93%", "motion": "stretches Te–O and Ti–O"}, {"frequency_cm-1": 798, "symmetry": "Bu (⊥ b)", "relative_intensity": 32, "raman_active": false, "kinetic_energy": "O 92%", "motion": "stretches Te–O and Ti–O"}, {"frequency_cm-1": 802, "symmetry": "Bg", "relative_intensity": null, "raman_active": true, "kinetic_energy": "O 95%", "motion": "stretches Te–O"}, {"frequency_cm-1": 857, "symmetry": "Bg", "relative_intensity": null, "raman_active": true, "kinetic_energy": "O 94%", "motion": "stretches Te–O and Ti–O"}, {"frequency_cm-1": 861, "symmetry": "Ag", "relative_intensity": null, "raman_active": true, "kinetic_energy": "O 96%", "motion": "stretches Te–O and Ti–O"}]}, "structure": {"cell": {"a": 4.878, "b": 8.441, "c": 7.135, "beta": 110.01}, "sites": [["Ti", "2a", 0, 0, 0], ["Te", "4e", 0.3959, 0.1486, 0.6835], ["O", "4e", 0.1092, 0.0655, 0.7733], ["O", "4e", 0.2851, 0.1379, 0.1847], ["O", "4e", 0.2999, 0.668, 0.5708]], "relaxed_in": "r²SCAN", "starting_structure": "a guess, made by putting other elements into another crystal's structure, and relaxing or resizing it with learned potentials"}, "ground_state": {"method": "r²SCAN", "program": "dft", "energy_above_hull_meV_per_atom": 25, "magnetic_order": "none"}, "notes_on_the_results": {"notes": ["The Born charges, as means over directions and each element's atoms, are 6.61 for Ti, 3.93 for Te and −2.41 for O. A line's dipole needn't follow from the mean Born charges, since their principal values run from 2.46 to 5.21 for Te and from −5.09 to −0.96 for O."]}, "run_times": {"this_property": ["r²SCAN DFPT Γ-point phonons, permittivity and Born charges with their ground state (18 atoms, 40 k-points, further k-points of its own for the field's response): 46 s on 16 vCPUs (AMD EPYC).", "r²SCAN DFPT Γ-point phonons with their ground state (18 atoms, 144 k-points): 81 s on 16 vCPUs (AMD EPYC).", "Together these used 34 vCPU-minutes."]}}